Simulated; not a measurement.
{"formula": "RaZnP2O7", "space_group": "P-1", "property": "Bader charges", "method": {"name": "r²SCAN, with Bader's analysis of the density", "program": "our DFT code", "known_error": "In our tests on over 100 crystals, our DFT code's and VASP's mean charges of an element differed by 0.01 e in the median, and by about 0.3 e at most, in perchlorates, where our DFT code's match a calculation with all the electrons."}, "notes": ["Sites are numbered by element in the order of the structure's list, and are given only where an element's atoms differ by 0.05 e or more.", "A Bader charge is not an oxidation state: in a salt it's usually smaller, and in an alloy it also counts how the atoms share the space.", "Our own script averages the atoms' charges, and gives any maximum of the density on a bond between two like atoms of a non-metal or metalloid to those atoms.", "The values leave out spin–orbit coupling.", "The remaining notes are on the crystal's structure and ground state.", "Nearly all the compounds of Ra from which the hull is built are copies of like elements' compounds, so a missing competing phase is likelier than usual.", "The gap in r²SCAN is typically 20 to 30% too narrow, by our tests."], "structure": {"cell": {"a": 5.337, "b": 7.495, "c": 7.746, "alpha": 102.51, "beta": 92.37, "gamma": 93.71}, "sites": [["Ra", "2i", 0.2066, 0.2751, 0.4302], ["Zn", "2i", 0.2076, 0.1081, 0.8937], ["P", "2i", 0.2881, 0.7681, 0.2781], ["P", "2i", 0.297, 0.6943, 0.9014], ["O", "2i", 0.0551, 0.8798, 0.2909], ["O", "2i", 0.1167, 0.8496, 0.9085], ["O", "2i", 0.2223, 0.5345, 0.7531], ["O", "2i", 0.2657, 0.6305, 0.0859], ["O", "2i", 0.2895, 0.6527, 0.4152], ["O", "2i", 0.4292, 0.2297, 0.097], ["O", "2i", 0.471, 0.1074, 0.7099]], "relaxed_in": "r²SCAN", "starting_structure": "a guess, made by putting other elements into another crystal's structure, with its cell estimated from like compounds, by learned potentials and a fit to DFT's volumes"}, "values": {"mean_charges_e": {"Ra": 1.75, "Zn": 1.43, "P": 3.87, "O": -1.56}, "charges_of_unlike_sites_e": {"O1": -1.54, "O2": -1.53, "O3": -1.57, "O4": -1.61, "O5": -1.58, "O6": -1.53, "O7": -1.55}, "mean_basin_volumes_Å3": {"Ra": 27.2, "Zn": 10.2, "P": 2.8, "O": 15.4}}, "ground_state": {"method": "r²SCAN", "program": "our DFT code", "energy_above_hull_meV_per_atom": 0, "magnetic_order": "none"}, "run_times": {"this_property": ["Our DFT code, r²SCAN single point with Bader charges (22 atoms, 140 k-points): 42 s on 16 vCPUs (Intel Xeon)."]}}